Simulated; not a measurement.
{"material": "Fd-3m Si(110) on R-3m CsICl₂(01-12)", "family": "junctions of semiconductors and insulators", "design": {"substrate": "CsICl2", "film": "Si", "fit": 1}, "method": "One abrupt interface between two stoichiometric slabs in vacuum, at 0 K, with the film strained to the substrate. Indices are on the axes of each space group's standard setting. Each crystal was relaxed beforehand in r²SCAN+rVV10 in VASP. The learned potential PET-MAD ranked its faces and endings, and with D3 chose the arrangement, and but for magnetic metals and some other magnets set the film's thinning and inner displacements and each slab's far face, which DFT holds as they are. r²SCAN+rVV10 in our DFT code (PAW, 480 eV, dipole correction) relaxed up to 6 Å on each side of the interface, and the same atoms of each slab alone, for up to three pairs of endings. The values are those of the pair with the highest work of separation less the cost of its two cuts, which is the potential's less what the bare slabs gain in DFT. Band edges are those of the unstrained bulk crystals in HSE06, plus any spin–orbit shift from r²SCAN in VASP, lined up by the atoms' potentials in each slab's middle, and followed to the interface along any field there.", "check_against_measurements": {"summary": "The valence offsets were compared with published measurements on 103 pairs, whatever face was measured, and the conduction offsets on 40, many of them derived from measured gaps. They were 0.91 and 0.93 eV off (root mean square). Half of the valence offsets were within 0.38 eV, but 19 missed by over 1 eV, and the worst by 3.9 eV. Sorted afterwards, those with a face that is said to be made neutral by a partly filled plane, or with a warning of a field, did no better than predicting no change, and those with a gap of over 6 eV were about 1.2 eV off. The work and the dipole are unchecked. About a fifth of the library was added after this comparison: most of its magnets, ordered alloys and semimetals, every crystal of over 24 atoms, and those with Pr, Nd or a noble gas.", "properties": {"valence offset": {"bar": "missed, with a mean error in a change of 0.92 eV, against a bar of 0.35 and 1.76 for predicting no change", "least_change_taken_as_resolved": "0.95 eV"}, "conduction offset": {"bar": "missed, with a mean error in a change of 0.70 eV, against a bar of 0.35 and 1.42 for predicting no change", "least_change_taken_as_resolved": "0.95 eV"}}}, "known_limit": "Our DFT code often warns that a k-mesh, which is shifted off Γ, lacks the crystal's symmetry. For 107 bulk crystals with that warning, the HSE06 gaps were within 0.1 eV of VASP's. Its effect on the slabs is untested.", "warnings": ["Nothing tests how far the two crystals would react in time, or whether this interface could be grown. Other faces, endings or oxygen contents can give very different values."], "caution": "Some of these results are doubtful; see the notes after them.", "substrate": {"formula": "CsICl2", "space_group": "R-3m", "lattice_lengths_A": [6.236, 6.236, 12.248], "face": "(01-12)", "cells_in_the_ending": 1, "outer_planes_before_relaxing": "Cl, CsI at 1.7 Å", "on_the_relaxed_bare_face": "each element's outermost atom lies at a depth of 0.0 Å for Cl, 1.6 Å for I and 1.8 Å for Cs", "hse06_gap_eV": 3.21, "r2scan_rvv10_gap_without_spin_orbit_coupling_eV": 2.47, "spin_orbit_coupling_included": true, "bare_ionisation_energy_eV": 6.85, "bare_electron_affinity_eV": 3.65}, "film": {"formula": "Si", "space_group": "Fd-3m", "lattice_lengths_A": [5.431, 5.431, 5.431], "face": "(110)", "cells_in_the_ending": 1, "outer_planes_before_relaxing": "Si₂, Si₂ at 1.9 Å", "note": "The lattice lengths are the unstrained crystal's, and the bare levels the strained film's.", "hse06_gap_eV": 1.12, "r2scan_rvv10_gap_without_spin_orbit_coupling_eV": 0.72, "spin_orbit_coupling_included": false, "bare_ionisation_energy_eV": 5.48, "bare_electron_affinity_eV": 4.37}, "fit": "5 cells of Si(110) on 3 of CsICl₂(01-12), with [001] along [01-1-1], in 101.8 Å² and 190 atoms; the film is strained by +0.2% and −2.6% in the plane and +0.5% along its normal", "values": {"valence_offset_eV": -0.03, "conduction_offset_eV": -2.12, "work_of_separation_J_per_m2": 1.4, "shortest_distance_across_A": 2.07, "interface_dipole_eV": -1.4, "alignment": "between types I and II, as the two valence edges are nearly level"}, "standard_errors": {}, "definitions": {"valence_offset_eV": "The film's valence edge less the substrate's.", "conduction_offset_eV": "The film's conduction edge less the substrate's.", "work_of_separation_J_per_m2": "The energy to part the interface into two relaxed slabs, with the film still strained.", "shortest_distance_across_A": "The shortest distance between an atom of the substrate and one of the film.", "interface_dipole_eV": "How far joining raises the film's levels against the substrate's, from where a common vacuum level puts them."}, "search": ["the learned potential PET-MAD, with D3's dispersion, relaxed 32 placings, and has a work of separation of 1.46 J/m² for this one", "CsICl₂ ends, before relaxing and in one cell of its face, in Cl, CsI at 1.7 Å", "Si ends, before relaxing and in one cell of its face, in Si₂, Si₂ at 1.9 Å", "the far face of Si, away from the interface, is capped with hydrogen, which the count of atoms includes"], "other_endings": [], "bonding": "shortest distance across 2.07 Å (Si–Cl, the film's atom first); contacts within 1.17 times their covalent radii and 0.7 Å of both atoms' shortest: Si–Cl 2.9 per nm² at 2.07–2.08 Å, Si–I 2.9 per nm² at 2.47–2.49 Å", "structure": {"cell_A": [[5.444, 0.0, 0.0], [0.0, 18.709, 0.0], [0.0, 0.0, 60.48]], "symbols": "Cl Cs I Cl Cl Cs I Cl Cl Cs I Cl Cl Cs I Cl Cl Cs I Cl Cl Cs I Cl Cl Cs I Cl Cl Cs I Cl Cl Cs I Cl Cl Cs I Cl Cl Cs I Cl Cl Cs I Cl Cl Cs I Cl Cl Cs I Cl Cl Cs I Cl Si Si Si Si Si Si Si Si Si Si Si Si Si Si Si Si Si Si Si Si Si Si Si Si H H Si Si Si Si Si Si Si Si Si Si Si Si Si Si Si Si Si Si Si Si Si Si Si Si H H Si Si Si Si Si Si Si Si Si Si Si Si Si Si Si Si Si Si Si Si Si Si Si Si H H Si Si Si Si Si Si Si Si Si Si Si Si Si Si Si Si Si Si Si Si Si Si Si Si H H Si Si Si Si Si Si Si Si Si Si Si Si Si Si Si Si Si Si Si Si Si Si Si Si H H", "substrate_atoms": 60, "positions_from_the_learned_potential_A": [[1.22, 3.11, 7.9], [2.05, 0.01, 9.73], [4.77, 3.12, 9.56], [2.85, 3.12, 11.31], [4.81, 0.01, 12.03], [0.17, 3.12, 13.73], [2.89, 0.0, 13.73], [0.98, 0.0, 15.42], [2.93, 3.12, 16.09], [3.74, 0.0, 17.78], [1.02, 3.12, 17.78], [4.55, 3.12, 19.47], [1.06, 0.0, 20.14], [1.87, 3.12, 21.83], [4.59, 0.0, 21.83], [2.68, 18.7, 23.49], [4.88, 3.07, 24.23], [0.03, 0.02, 25.53], [2.91, 2.08, 27.74], [0.5, 4.22, 28.6], [1.22, 9.35, 7.9], [2.05, 6.24, 9.73], [4.77, 9.36, 9.56], [2.85, 9.36, 11.31], [4.81, 6.24, 12.03], [0.17, 9.35, 13.73], [2.89, 6.24, 13.73], [0.98, 6.24, 15.42], [2.93, 9.35, 16.09], [3.74, 6.24, 17.78], [1.02, 9.35, 17.78], [4.55, 9.35, 19.47], [1.06, 6.24, 20.14], [1.87, 9.35, 21.83], [4.59, 6.24, 21.83], [2.66, 6.3, 23.48], [0.69, 9.37, 25.03], [5.36, 6.08, 25.52], [2.71, 9.94, 27.8], [0.5, 7.57, 28.6], [1.22, 15.59, 7.9], [2.05, 12.48, 9.73], [4.77, 15.59, 9.56], [2.85, 15.59, 11.31], [4.81, 12.48, 12.03], [0.17, 15.59, 13.73], [2.89, 12.47, 13.73], [0.98, 12.47, 15.42], [2.93, 15.59, 16.09], [3.74, 12.47, 17.78], [1.02, 15.59, 17.78], [4.55, 15.59, 19.47], [1.06, 12.47, 20.14], [1.87, 15.59, 21.83], [4.59, 12.47, 21.83], [2.67, 12.42, 23.49], [4.97, 15.61, 24.31], [5.33, 12.56, 25.63], [2.87, 16.86, 27.78], [0.47, 14.65, 28.58], [2.14, 13.27, 51.37], [0.77, 15.14, 51.37], [4.87, 15.14, 49.46], [3.48, 13.27, 49.46], [2.15, 13.26, 47.53], [0.77, 15.13, 47.53], [4.87, 15.13, 45.61], [3.49, 13.26, 45.61], [2.15, 13.26, 43.68], [0.76, 15.13, 43.68], [4.87, 15.13, 41.75], [3.49, 13.26, 41.75], [2.15, 13.26, 39.82], [0.76, 15.13, 39.82], [4.87, 15.13, 37.88], [3.49, 13.26, 37.88], [2.15, 13.26, 35.95], [0.76, 15.13, 35.95], [4.88, 15.15, 34.03], [3.51, 13.27, 34.06], [2.19, 13.27, 32.13], [0.8, 15.13, 32.12], [4.77, 15.0, 30.28], [3.24, 13.28, 30.05], [3.01, 13.27, 52.58], [5.34, 15.14, 52.58], [2.14, 17.01, 51.37], [0.77, 0.17, 51.37], [4.87, 0.17, 49.46], [3.48, 17.01, 49.46], [2.15, 17.0, 47.53], [0.77, 0.17, 47.53], [4.87, 0.16, 45.61], [3.49, 17.0, 45.61], [2.15, 17.0, 43.68], [0.76, 0.16, 43.68], [4.87, 0.16, 41.75], [3.49, 17.0, 41.75], [2.15, 17.0, 39.82], [0.76, 0.16, 39.82], [4.87, 0.16, 37.88], [3.49, 17.0, 37.88], [2.15, 17.0, 35.95], [0.76, 0.16, 35.95], [4.89, 0.16, 34.02], [3.48, 17.01, 33.99], [2.2, 17.01, 31.99], [0.78, 0.15, 32.08], [5.19, 0.16, 30.01], [3.72, 17.08, 30.11], [3.01, 17.01, 52.58], [5.34, 0.17, 52.58], [2.14, 2.04, 51.37], [0.77, 3.92, 51.37], [4.87, 3.91, 49.46], [3.48, 2.04, 49.46], [2.15, 2.04, 47.53], [0.77, 3.91, 47.53], [4.87, 3.9, 45.61], [3.49, 2.03, 45.61], [2.15, 2.03, 43.68], [0.76, 3.9, 43.68], [4.87, 3.9, 41.75], [3.49, 2.03, 41.75], [2.15, 2.03, 39.82], [0.76, 3.9, 39.82], [4.87, 3.9, 37.88], [3.49, 2.03, 37.88], [2.15, 2.03, 35.95], [0.76, 3.9, 35.95], [4.86, 3.89, 34.03], [3.48, 2.02, 33.99], [2.17, 2.02, 32.0], [0.76, 3.89, 32.12], [4.74, 3.99, 30.26], [3.67, 1.92, 30.11], [3.01, 2.05, 52.58], [5.34, 3.92, 52.58], [2.14, 5.79, 51.37], [0.77, 7.66, 51.37], [4.87, 7.65, 49.46], [3.48, 5.78, 49.46], [2.15, 5.78, 47.53], [0.77, 7.65, 47.53], [4.87, 7.65, 45.61], [3.49, 5.77, 45.61], [2.15, 5.78, 43.68], [0.76, 7.65, 43.68], [4.87, 7.65, 41.75], [3.49, 5.77, 41.75], [2.15, 5.78, 39.82], [0.76, 7.65, 39.82], [4.87, 7.65, 37.88], [3.49, 5.77, 37.88], [2.15, 5.78, 35.95], [0.76, 7.65, 35.95], [4.84, 7.65, 34.05], [3.47, 5.77, 34.04], [2.08, 5.79, 32.14], [0.71, 7.66, 32.13], [4.71, 7.61, 30.26], [3.32, 5.79, 30.21], [3.01, 5.79, 52.58], [5.34, 7.66, 52.58], [2.14, 9.53, 51.37], [0.77, 11.4, 51.37], [4.87, 11.39, 49.46], [3.48, 9.52, 49.46], [2.15, 9.52, 47.53], [0.77, 11.39, 47.53], [4.87, 11.39, 45.61], [3.49, 9.52, 45.61], [2.15, 9.52, 43.68], [0.76, 11.39, 43.68], [4.87, 11.39, 41.75], [3.49, 9.52, 41.75], [2.15, 9.52, 39.82], [0.76, 11.39, 39.82], [4.87, 11.39, 37.88], [3.49, 9.52, 37.88], [2.15, 9.52, 35.95], [0.76, 11.39, 35.95], [4.86, 11.38, 34.05], [3.46, 9.52, 34.0], [2.12, 9.51, 32.03], [0.82, 11.41, 32.19], [4.59, 11.58, 30.62], [3.53, 9.62, 30.11], [3.01, 9.53, 52.58], [5.34, 11.4, 52.58]], "relaxed_positions_A": [[1.22, 3.11, 7.9], [2.05, 0.01, 9.73], [4.77, 3.12, 9.56], [2.85, 3.12, 11.31], [4.81, 0.01, 12.03], [0.17, 3.12, 13.73], [2.89, 0.0, 13.73], [0.98, 0.0, 15.42], [2.93, 3.12, 16.09], [3.74, 0.0, 17.78], [1.02, 3.12, 17.78], [4.55, 3.12, 19.47], [1.06, 0.0, 20.14], [1.87, 3.12, 21.83], [4.59, 0.0, 21.83], [2.69, 18.69, 23.53], [4.88, 3.06, 24.39], [0.06, -0.0, 25.5], [3.01, 2.11, 27.58], [0.57, 4.2, 28.54], [1.22, 9.35, 7.9], [2.05, 6.24, 9.73], [4.77, 9.36, 9.56], [2.85, 9.36, 11.31], [4.81, 6.24, 12.03], [0.17, 9.35, 13.73], [2.89, 6.24, 13.73], [0.98, 6.24, 15.42], [2.93, 9.35, 16.09], [3.74, 6.24, 17.78], [1.02, 9.35, 17.78], [4.55, 9.35, 19.47], [1.06, 6.24, 20.14], [1.87, 9.35, 21.83], [4.59, 6.24, 21.83], [2.65, 6.27, 23.49], [0.85, 9.35, 25.11], [5.34, 6.13, 25.51], [2.76, 9.96, 27.79], [0.5, 7.63, 28.55], [1.22, 15.59, 7.9], [2.05, 12.48, 9.73], [4.77, 15.59, 9.56], [2.85, 15.59, 11.31], [4.81, 12.48, 12.03], [0.17, 15.59, 13.73], [2.89, 12.47, 13.73], [0.98, 12.47, 15.42], [2.93, 15.59, 16.09], [3.74, 12.47, 17.78], [1.02, 15.59, 17.78], [4.55, 15.59, 19.47], [1.06, 12.47, 20.14], [1.87, 15.59, 21.83], [4.59, 12.47, 21.83], [2.67, 12.44, 23.52], [5.09, 15.6, 24.49], [5.38, 12.5, 25.6], [2.8, 16.9, 27.73], [0.33, 14.67, 28.39], [2.15, 13.27, 51.3], [0.79, 15.14, 51.3], [4.88, 15.14, 49.39], [3.5, 13.27, 49.39], [2.16, 13.27, 47.46], [0.78, 15.14, 47.46], [4.88, 15.13, 45.54], [3.5, 13.26, 45.54], [2.16, 13.26, 43.61], [0.78, 15.13, 43.61], [4.88, 15.13, 41.68], [3.5, 13.26, 41.68], [2.16, 13.26, 39.75], [0.78, 15.13, 39.75], [4.88, 15.13, 37.82], [3.5, 13.26, 37.82], [2.16, 13.26, 35.89], [0.78, 15.13, 35.89], [4.92, 15.14, 33.94], [3.52, 13.28, 33.98], [2.26, 13.23, 32.02], [0.82, 15.08, 32.0], [4.78, 14.93, 30.2], [3.16, 13.3, 29.82], [3.02, 13.28, 52.51], [5.36, 15.14, 52.51], [2.15, 17.02, 51.3], [0.79, 0.18, 51.3], [4.88, 0.17, 49.39], [3.5, 17.01, 49.39], [2.16, 17.01, 47.46], [0.78, 0.17, 47.46], [4.88, 0.17, 45.54], [3.5, 17.0, 45.54], [2.16, 17.0, 43.61], [0.78, 0.17, 43.61], [4.88, 0.17, 41.68], [3.5, 17.0, 41.68], [2.16, 17.0, 39.75], [0.78, 0.17, 39.75], [4.88, 0.17, 37.82], [3.5, 17.0, 37.82], [2.16, 17.0, 35.89], [0.78, 0.17, 35.89], [4.89, 0.17, 33.96], [3.51, 16.99, 33.91], [2.19, 16.97, 31.94], [0.84, 0.16, 32.05], [4.86, 0.19, 30.26], [3.65, 16.96, 30.05], [3.02, 17.02, 52.51], [5.36, 0.18, 52.51], [2.15, 2.05, 51.3], [0.79, 3.92, 51.3], [4.88, 3.91, 49.39], [3.5, 2.04, 49.39], [2.16, 2.04, 47.46], [0.78, 3.91, 47.46], [4.88, 3.91, 45.54], [3.5, 2.04, 45.54], [2.16, 2.04, 43.61], [0.78, 3.91, 43.61], [4.88, 3.91, 41.68], [3.5, 2.04, 41.68], [2.16, 2.04, 39.75], [0.78, 3.91, 39.75], [4.88, 3.91, 37.82], [3.5, 2.04, 37.82], [2.16, 2.04, 35.89], [0.78, 3.91, 35.89], [4.87, 3.9, 33.97], [3.49, 2.04, 33.91], [2.17, 2.06, 31.92], [0.76, 3.93, 32.05], [4.77, 4.09, 30.2], [3.61, 2.09, 29.99], [3.02, 2.05, 52.51], [5.36, 3.92, 52.51], [2.15, 5.79, 51.3], [0.79, 7.66, 51.3], [4.88, 7.66, 49.39], [3.5, 5.79, 49.39], [2.16, 5.78, 47.46], [0.78, 7.65, 47.46], [4.88, 7.65, 45.54], [3.5, 5.78, 45.54], [2.16, 5.78, 43.61], [0.78, 7.65, 43.61], [4.88, 7.65, 41.68], [3.5, 5.78, 41.68], [2.16, 5.78, 39.75], [0.78, 7.65, 39.75], [4.88, 7.65, 37.82], [3.5, 5.78, 37.82], [2.16, 5.78, 35.89], [0.78, 7.65, 35.89], [4.84, 7.66, 33.99], [3.48, 5.78, 33.96], [2.14, 5.8, 32.03], [0.71, 7.63, 32.07], [4.73, 7.63, 30.22], [3.27, 5.84, 30.01], [3.02, 5.79, 52.51], [5.36, 7.66, 52.51], [2.15, 9.53, 51.3], [0.79, 11.4, 51.3], [4.88, 11.4, 49.39], [3.5, 9.53, 49.39], [2.16, 9.52, 47.46], [0.78, 11.39, 47.46], [4.88, 11.39, 45.54], [3.5, 9.52, 45.54], [2.16, 9.52, 43.61], [0.78, 11.39, 43.61], [4.88, 11.39, 41.68], [3.5, 9.52, 41.68], [2.16, 9.52, 39.75], [0.78, 11.39, 39.75], [4.88, 11.39, 37.82], [3.5, 9.52, 37.82], [2.16, 9.52, 35.89], [0.78, 11.39, 35.89], [4.86, 11.39, 33.99], [3.46, 9.53, 33.92], [2.08, 9.5, 31.99], [0.81, 11.44, 32.1], [4.51, 11.66, 30.62], [3.53, 9.63, 30.13], [3.02, 9.53, 52.51], [5.36, 11.4, 52.51]], "largest_force_eV_per_A": 0.046}, "notes_on_the_results": {"warnings": ["Alone, the slab of Si has states deep in its gap, as a face that isn't fully reconstructed does. Its bare levels, the dipole and the work may therefore be far from a real surface's, and so may the line-up where the crystals hardly bond.", "The joined cell has next to no gap in r²SCAN, so the offsets depend on how the states there are filled.", "The joined cell has rearranged, moving an atom of I in CsICl₂ by 2.3 Å, and another search could end elsewhere.", "The crystals have begun to react or mix, and the values include that. These atoms have lost at least half of their shortest bonds to their own crystal, and are bonded to the other: 3 I of CsICl₂ (from Cl to Si) and 3 Cl of CsICl₂ (from I to Si)."]}, "run_times": ["structure search with the learned potential PET-MAD and D3 (190 atoms): 566 s on 16 vCPUs (AMD EPYC).", "r²SCAN+rVV10 potentials and edges of a bulk crystal in our DFT code, 2 runs (2 to 4 atoms): 5 to 6 s each on 16 vCPUs (Intel Xeon).", "HSE06 band edges of a bulk crystal in our DFT code, 2 runs (2 to 4 atoms): 6 s each on 16 vCPUs (AMD EPYC, Intel Xeon).", "r²SCAN+rVV10 relaxation of a slab in our DFT code, 3 runs (60 to 190 atoms): 95 to 1,690 s each on 16 vCPUs (AMD EPYC, Intel Xeon).", "r²SCAN+rVV10 single point of a slab in our DFT code, 3 runs (60 to 190 atoms): 63 to 321 s each on 16 vCPUs (AMD EPYC, Intel Xeon)."]}